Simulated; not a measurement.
{"material": "P6₃mc MgTe(10-10) on Pm-3m Na₃OCl(100)", "family": "junctions of semiconductors and insulators", "design": {"substrate": "Na3OCl", "film": "MgTe", "fit": 1}, "method": "One abrupt interface between two stoichiometric slabs in vacuum, at 0 K, with the film strained to the substrate. Indices are on the axes of each space group's standard setting. Each crystal was relaxed beforehand in r²SCAN+rVV10 in VASP. The learned potential PET-MAD ranked its faces and endings, and with D3 chose the arrangement, and but for magnetic metals and some other magnets set the film's thinning and inner displacements and each slab's far face, which DFT holds as they are. r²SCAN+rVV10 in our DFT code (PAW, 480 eV, dipole correction) relaxed up to 6 Å on each side of the interface, and the same atoms of each slab alone, for up to three pairs of endings. The values are those of the pair with the highest work of separation less the cost of its two cuts, which is the potential's less what the bare slabs gain in DFT. Band edges are those of the unstrained bulk crystals in HSE06, plus any spin–orbit shift from r²SCAN in VASP, lined up by the atoms' potentials in each slab's middle, and followed to the interface along any field there.", "check_against_measurements": {"summary": "The valence offsets were compared with published measurements on 103 pairs, whatever face was measured, and the conduction offsets on 40, many of them derived from measured gaps. They were 0.91 and 0.93 eV off (root mean square). Half of the valence offsets were within 0.38 eV, but 19 missed by over 1 eV, and the worst by 3.9 eV. Sorted afterwards, those with a face that is said to be made neutral by a partly filled plane, or with a warning of a field, did no better than predicting no change, and those with a gap of over 6 eV were about 1.2 eV off. The work and the dipole are unchecked. About a fifth of the library was added after this comparison: most of its magnets, ordered alloys and semimetals, every crystal of over 24 atoms, and those with Pr, Nd or a noble gas.", "properties": {"valence offset": {"bar": "missed, with a mean error in a change of 0.92 eV, against a bar of 0.35 and 1.76 for predicting no change", "least_change_taken_as_resolved": "0.95 eV"}, "conduction offset": {"bar": "missed, with a mean error in a change of 0.70 eV, against a bar of 0.35 and 1.42 for predicting no change", "least_change_taken_as_resolved": "0.95 eV"}}}, "warnings": ["Nothing tests how far the two crystals would react in time, or whether this interface could be grown. Other faces, endings or oxygen contents can give very different values."], "caution": "Some of these results are doubtful; see the notes after them.", "substrate": {"formula": "Na3OCl", "space_group": "Pm-3m", "lattice_lengths_A": [4.433, 4.433, 4.433], "face": "(100)", "cells_in_the_ending": 1, "outer_planes_before_relaxing": "Na₂O, NaCl at 2.2 Å", "on_the_relaxed_bare_face": "each element's outermost atom lies at a depth of 0.0 Å for Na, 0.0 Å for O and 2.2 Å for Cl", "hse06_gap_eV": 3.66, "r2scan_rvv10_gap_without_spin_orbit_coupling_eV": 2.75, "spin_orbit_coupling_included": false, "bare_ionisation_energy_eV": 5.36, "bare_electron_affinity_eV": 1.7}, "film": {"formula": "MgTe", "space_group": "P6_3mc", "lattice_lengths_A": [4.554, 4.554, 7.436], "face": "(10-10)", "cells_in_the_ending": 1, "outer_planes_before_relaxing": "MgTe, MgTe at 1.3 Å", "on_the_relaxed_bare_face": "each element's outermost atom lies at a depth of 0.0 Å for Te and 0.9 Å for Mg", "note": "The lattice lengths are the unstrained crystal's, and the bare levels the strained film's.", "hse06_gap_eV": 3.11, "r2scan_rvv10_gap_without_spin_orbit_coupling_eV": 3.15, "spin_orbit_coupling_included": true, "bare_ionisation_energy_eV": 6.23, "bare_electron_affinity_eV": 3.12}, "fit": "3 cells of MgTe(10-10) on 5 of Na₃OCl(100), with [1-210] along [010], in 98.2 Å² and 185 atoms; the film is strained by −0.7% and −2.7% in the plane and +1.7% along its normal", "values": {"valence_offset_eV": 1.27, "conduction_offset_eV": 0.72, "work_of_separation_J_per_m2": 0.89, "shortest_distance_across_A": 1.93, "interface_dipole_eV": 2.14, "alignment": "staggered (type II), with the lower conduction edge in Na₃OCl and the higher valence edge in MgTe"}, "standard_errors": {}, "definitions": {"valence_offset_eV": "The film's valence edge less the substrate's.", "conduction_offset_eV": "The film's conduction edge less the substrate's.", "work_of_separation_J_per_m2": "The energy to part the interface into two relaxed slabs, with the film still strained.", "shortest_distance_across_A": "The shortest distance between an atom of the substrate and one of the film.", "interface_dipole_eV": "How far joining raises the film's levels against the substrate's, from where a common vacuum level puts them."}, "search": ["the learned potential PET-MAD, with D3's dispersion, relaxed 32 placings of 2 pairs of endings, and has a work of separation of 1.00 J/m² for this one", "Na₃OCl ends, before relaxing and in one cell of its face, in Na₂O, NaCl at 2.2 Å", "MgTe ends, before relaxing and in one cell of its face, in MgTe, MgTe at 1.3 Å"], "other_endings": ["in the same DFT with Na₃OCl ending in NaCl, Na₂O at 2.2 Å, which ranks 0.46 J/m² behind: valence offset +0.30 eV, conduction offset −0.25 eV, dipole +1.98 eV and work of separation 0.42 J/m², with a bare ionisation energy of 4.55 eV for Na₃OCl and Mg–Cl nearest across (its joined cell's furthest atom, of Cl, moved 0.99 Å)"], "bonding": "shortest distance across 1.93 Å (Mg–O, the film's atom first); contacts within 1.17 times their covalent radii and 0.7 Å of both atoms' shortest: Mg–O 3.1 per nm² at 1.93–1.95 Å, Te–Na 12.2 per nm² at 3.04–3.55 Å, Mg–Na 1.0 per nm² at 3.50 Å", "structure": {"cell_A": [[4.433, 0.0, 0.0], [0.0, 22.164, 0.0], [0.0, 0.0, 53.76]], "symbols": "Na Cl Na Na O Na Cl Na Na O Na Cl Na Na O Na Cl Na Na O Na Cl Na Na O Na Cl Na Na O Na Cl Na Na O Na Cl Na Na O Na Cl Na Na O Na Cl Na Na O Na Cl Na Na O Na Cl Na Na O Na Cl Na Na O Na Cl Na Na O Na Cl Na Na O Na Cl Na Na O Na Cl Na Na O Na Cl Na Na O Na Cl Na Na O Na Cl Na Na O Na Cl Na Na O Na Cl Na Na O Na Cl Na Na O Na Cl Na Na O Na Cl Na Na O Mg Te Mg Te Mg Te Mg Te Mg Te Mg Te Mg Te Mg Te Mg Te Mg Te Mg Te Mg Te Mg Te Mg Te Mg Te Mg Te Mg Te Mg Te Mg Te Mg Te Mg Te Mg Te Mg Te Mg Te Mg Te Mg Te Mg Te Mg Te Mg Te Mg Te", "substrate_atoms": 125, "positions_from_the_learned_potential_A": [[2.22, 2.22, 6.92], [4.42, 0.0, 7.03], [4.43, 2.22, 9.12], [2.2, 0.0, 9.12], [2.22, 2.22, 9.1], [2.21, 2.21, 11.32], [4.43, 0.01, 11.33], [0.0, 2.22, 13.53], [2.22, 0.0, 13.53], [2.22, 2.22, 13.53], [2.22, 2.22, 15.75], [0.0, 0.0, 15.75], [0.0, 2.22, 17.97], [2.22, 0.0, 17.97], [2.22, 2.22, 17.97], [2.22, 2.22, 20.18], [0.0, 0.0, 20.18], [0.0, 2.22, 22.4], [2.22, 0.0, 22.4], [2.22, 2.22, 22.4], [2.28, 2.07, 24.7], [4.41, 0.17, 24.39], [0.11, 1.96, 26.86], [2.19, 21.74, 27.78], [2.33, 1.92, 27.25], [2.22, 6.65, 6.92], [4.42, 4.43, 7.03], [4.43, 6.65, 9.12], [2.2, 4.43, 9.12], [2.22, 6.65, 9.1], [2.21, 6.64, 11.32], [4.43, 4.44, 11.33], [0.0, 6.65, 13.53], [2.22, 4.43, 13.53], [2.22, 6.65, 13.53], [2.22, 6.65, 15.75], [0.0, 4.43, 15.75], [0.0, 6.65, 17.97], [2.22, 4.43, 17.97], [2.22, 6.65, 17.97], [2.22, 6.65, 20.18], [0.0, 4.43, 20.18], [0.0, 6.65, 22.4], [2.22, 4.43, 22.4], [2.22, 6.65, 22.4], [2.27, 6.17, 24.61], [0.04, 4.1, 24.67], [4.3, 6.68, 27.4], [2.06, 4.43, 27.09], [2.09, 6.58, 26.7], [2.22, 11.08, 6.92], [4.42, 8.87, 7.03], [4.43, 11.09, 9.12], [2.2, 8.87, 9.12], [2.22, 11.08, 9.1], [2.21, 11.08, 11.32], [4.43, 8.87, 11.33], [0.0, 11.08, 13.53], [2.22, 8.87, 13.53], [2.22, 11.08, 13.53], [2.22, 11.08, 15.75], [0.0, 8.87, 15.75], [0.0, 11.08, 17.97], [2.22, 8.87, 17.97], [2.22, 11.08, 17.97], [2.22, 11.08, 20.18], [0.0, 8.87, 20.18], [0.0, 11.08, 22.4], [2.22, 8.87, 22.4], [2.22, 11.08, 22.4], [2.09, 11.12, 24.61], [4.31, 9.14, 24.47], [4.24, 10.95, 26.61], [2.02, 8.62, 26.18], [2.01, 10.75, 26.9], [2.22, 15.52, 6.92], [4.42, 13.3, 7.03], [4.43, 15.52, 9.12], [2.2, 13.3, 9.12], [2.22, 15.52, 9.1], [2.21, 15.51, 11.32], [4.43, 13.31, 11.33], [0.0, 15.51, 13.53], [2.22, 13.3, 13.53], [2.22, 15.51, 13.53], [2.22, 15.51, 15.75], [0.0, 13.3, 15.75], [0.0, 15.51, 17.97], [2.22, 13.3, 17.97], [2.22, 15.51, 17.97], [2.22, 15.51, 20.18], [0.0, 13.3, 20.18], [0.0, 15.51, 22.4], [2.22, 13.3, 22.4], [2.22, 15.51, 22.4], [2.33, 15.53, 24.7], [0.04, 13.29, 24.94], [0.18, 15.49, 26.95], [2.12, 13.24, 27.24], [2.41, 15.62, 27.26], [2.22, 19.95, 6.92], [4.42, 17.73, 7.03], [4.43, 19.95, 9.12], [2.2, 17.73, 9.12], [2.22, 19.95, 9.1], [2.21, 19.94, 11.32], [4.43, 17.74, 11.33], [0.0, 19.95, 13.53], [2.22, 17.73, 13.53], [2.22, 19.95, 13.53], [2.22, 19.95, 15.75], [0.0, 17.73, 15.75], [0.0, 19.95, 17.97], [2.22, 17.73, 17.97], [2.22, 19.95, 17.97], [2.22, 19.95, 20.18], [0.0, 17.73, 20.18], [0.0, 19.95, 22.4], [2.22, 17.73, 22.4], [2.22, 19.95, 22.4], [2.14, 20.54, 24.48], [0.05, 17.3, 24.74], [4.29, 19.97, 26.58], [2.15, 17.93, 26.65], [2.04, 20.05, 26.48], [1.37, 13.4, 45.91], [1.37, 8.49, 46.84], [3.58, 9.14, 45.33], [3.58, 11.99, 45.14], [3.58, 12.9, 42.5], [3.58, 8.28, 42.62], [1.36, 9.15, 41.19], [1.36, 11.93, 41.18], [1.36, 12.85, 38.56], [1.36, 8.23, 38.57], [3.58, 9.15, 37.18], [3.58, 11.93, 37.17], [3.58, 12.85, 34.55], [3.58, 8.23, 34.56], [1.36, 8.99, 33.01], [1.4, 11.79, 33.32], [1.74, 13.05, 30.96], [1.07, 8.28, 30.32], [1.99, 10.33, 28.78], [4.0, 12.17, 29.39], [1.37, 6.01, 45.91], [1.37, 1.1, 46.84], [3.58, 1.75, 45.33], [3.58, 4.6, 45.14], [3.58, 5.51, 42.5], [3.58, 0.89, 42.62], [1.36, 1.77, 41.19], [1.36, 4.54, 41.18], [1.36, 5.46, 38.56], [1.36, 0.84, 38.57], [3.58, 1.77, 37.18], [3.58, 4.54, 37.17], [3.58, 5.46, 34.55], [3.58, 0.84, 34.56], [1.33, 1.7, 33.04], [1.42, 4.52, 33.12], [1.91, 5.67, 30.59], [0.62, 0.59, 30.43], [2.55, 2.12, 29.16], [4.11, 4.38, 29.38], [1.37, 20.78, 45.91], [1.37, 15.88, 46.84], [3.58, 16.53, 45.33], [3.58, 19.37, 45.14], [3.58, 20.29, 42.5], [3.58, 15.67, 42.62], [1.36, 16.54, 41.19], [1.36, 19.31, 41.18], [1.36, 20.24, 38.56], [1.36, 15.62, 38.57], [3.58, 16.54, 37.18], [3.58, 19.31, 37.17], [3.58, 20.24, 34.55], [3.58, 15.62, 34.56], [1.35, 16.59, 33.22], [1.37, 19.31, 33.26], [1.2, 19.96, 30.6], [0.68, 15.55, 30.73], [2.71, 16.2, 29.09], [3.44, 18.91, 29.36]], "relaxed_positions_A": [[2.22, 2.22, 6.92], [4.42, 0.0, 7.03], [4.43, 2.22, 9.12], [2.2, 0.0, 9.12], [2.22, 2.22, 9.1], [2.21, 2.21, 11.32], [4.43, 0.01, 11.33], [0.0, 2.22, 13.53], [2.22, 0.0, 13.53], [2.22, 2.22, 13.53], [2.22, 2.22, 15.75], [0.0, 0.0, 15.75], [0.0, 2.22, 17.97], [2.22, 0.0, 17.97], [2.22, 2.22, 17.97], [2.22, 2.22, 20.18], [0.0, 0.0, 20.18], [0.0, 2.22, 22.4], [2.22, 0.0, 22.4], [2.22, 2.22, 22.4], [2.28, 2.08, 24.72], [4.4, 0.15, 24.4], [0.11, 1.98, 26.88], [2.19, 21.75, 27.77], [2.33, 1.95, 27.26], [2.22, 6.65, 6.92], [4.42, 4.43, 7.03], [4.43, 6.65, 9.12], [2.2, 4.43, 9.12], [2.22, 6.65, 9.1], [2.21, 6.64, 11.32], [4.43, 4.44, 11.33], [0.0, 6.65, 13.53], [2.22, 4.43, 13.53], [2.22, 6.65, 13.53], [2.22, 6.65, 15.75], [0.0, 4.43, 15.75], [0.0, 6.65, 17.97], [2.22, 4.43, 17.97], [2.22, 6.65, 17.97], [2.22, 6.65, 20.18], [0.0, 4.43, 20.18], [0.0, 6.65, 22.4], [2.22, 4.43, 22.4], [2.22, 6.65, 22.4], [2.26, 6.17, 24.61], [0.03, 4.13, 24.61], [4.3, 6.68, 27.43], [2.07, 4.43, 27.12], [2.09, 6.57, 26.71], [2.22, 11.08, 6.92], [4.42, 8.87, 7.03], [4.43, 11.09, 9.12], [2.2, 8.87, 9.12], [2.22, 11.08, 9.1], [2.21, 11.08, 11.32], [4.43, 8.87, 11.33], [0.0, 11.08, 13.53], [2.22, 8.87, 13.53], [2.22, 11.08, 13.53], [2.22, 11.08, 15.75], [0.0, 8.87, 15.75], [0.0, 11.08, 17.97], [2.22, 8.87, 17.97], [2.22, 11.08, 17.97], [2.22, 11.08, 20.18], [0.0, 8.87, 20.18], [0.0, 11.08, 22.4], [2.22, 8.87, 22.4], [2.22, 11.08, 22.4], [2.09, 11.12, 24.63], [4.31, 9.13, 24.46], [4.24, 10.94, 26.64], [2.02, 8.62, 26.21], [2.01, 10.75, 26.92], [2.22, 15.52, 6.92], [4.42, 13.3, 7.03], [4.43, 15.52, 9.12], [2.2, 13.3, 9.12], [2.22, 15.52, 9.1], [2.21, 15.51, 11.32], [4.43, 13.31, 11.33], [0.0, 15.51, 13.53], [2.22, 13.3, 13.53], [2.22, 15.51, 13.53], [2.22, 15.51, 15.75], [0.0, 13.3, 15.75], [0.0, 15.51, 17.97], [2.22, 13.3, 17.97], [2.22, 15.51, 17.97], [2.22, 15.51, 20.18], [0.0, 13.3, 20.18], [0.0, 15.51, 22.4], [2.22, 13.3, 22.4], [2.22, 15.51, 22.4], [2.32, 15.53, 24.71], [0.03, 13.29, 24.91], [0.18, 15.5, 26.95], [2.11, 13.24, 27.29], [2.41, 15.62, 27.27], [2.22, 19.95, 6.92], [4.42, 17.73, 7.03], [4.43, 19.95, 9.12], [2.2, 17.73, 9.12], [2.22, 19.95, 9.1], [2.21, 19.94, 11.32], [4.43, 17.74, 11.33], [0.0, 19.95, 13.53], [2.22, 17.73, 13.53], [2.22, 19.95, 13.53], [2.22, 19.95, 15.75], [0.0, 17.73, 15.75], [0.0, 19.95, 17.97], [2.22, 17.73, 17.97], [2.22, 19.95, 17.97], [2.22, 19.95, 20.18], [0.0, 17.73, 20.18], [0.0, 19.95, 22.4], [2.22, 17.73, 22.4], [2.22, 19.95, 22.4], [2.15, 20.53, 24.49], [0.06, 17.31, 24.72], [4.29, 19.98, 26.59], [2.15, 17.93, 26.67], [2.04, 20.06, 26.48], [1.37, 13.39, 45.96], [1.37, 8.49, 46.88], [3.58, 9.14, 45.38], [3.58, 11.98, 45.19], [3.58, 12.89, 42.55], [3.58, 8.27, 42.67], [1.36, 9.15, 41.24], [1.36, 11.92, 41.23], [1.37, 12.85, 38.6], [1.36, 8.23, 38.61], [3.58, 9.15, 37.23], [3.58, 11.92, 37.22], [3.58, 12.85, 34.59], [3.58, 8.23, 34.6], [1.36, 8.98, 33.05], [1.39, 11.79, 33.34], [1.77, 13.07, 30.99], [1.07, 8.29, 30.35], [1.98, 10.35, 28.8], [4.01, 12.18, 29.42], [1.37, 6.01, 45.96], [1.37, 1.1, 46.88], [3.58, 1.75, 45.38], [3.58, 4.6, 45.19], [3.58, 5.51, 42.55], [3.58, 0.89, 42.67], [1.36, 1.76, 41.24], [1.36, 4.53, 41.23], [1.37, 5.46, 38.6], [1.36, 0.84, 38.61], [3.58, 1.76, 37.23], [3.58, 4.53, 37.22], [3.58, 5.46, 34.59], [3.58, 0.84, 34.6], [1.33, 1.69, 33.08], [1.42, 4.52, 33.16], [1.92, 5.67, 30.62], [0.61, 0.59, 30.45], [2.55, 2.13, 29.17], [4.12, 4.38, 29.42], [1.37, 20.78, 45.96], [1.37, 15.88, 46.88], [3.58, 16.53, 45.38], [3.58, 19.37, 45.19], [3.58, 20.28, 42.55], [3.58, 15.66, 42.67], [1.36, 16.54, 41.24], [1.36, 19.31, 41.23], [1.37, 20.23, 38.6], [1.36, 15.62, 38.61], [3.58, 16.54, 37.23], [3.58, 19.31, 37.22], [3.58, 20.23, 34.59], [3.58, 15.62, 34.6], [1.36, 16.58, 33.26], [1.37, 19.32, 33.28], [1.21, 19.96, 30.62], [0.68, 15.57, 30.76], [2.72, 16.19, 29.1], [3.45, 18.9, 29.37]], "largest_force_eV_per_A": 0.05}, "notes_on_the_results": {"warnings": ["The joined cell has rearranged, moving an atom of Mg in MgTe by 2.0 Å, and another search could end elsewhere."]}, "run_times": ["structure search with the learned potential PET-MAD and D3 (185 atoms): 475 s on 16 vCPUs (AMD EPYC).", "r²SCAN+rVV10 potentials and edges of a bulk crystal in our DFT code, 2 runs (4 to 5 atoms): 4 to 13 s each on 16 vCPUs (AMD EPYC).", "HSE06 band edges of a bulk crystal in our DFT code, 2 runs (4 to 5 atoms): 7 to 11 s each on 16 vCPUs (AMD EPYC).", "r²SCAN+rVV10 relaxation of a slab in our DFT code, 5 runs (60 to 185 atoms): 53 to 1,136 s each on 16 vCPUs (AMD EPYC, Intel Xeon).", "r²SCAN+rVV10 single point of a slab in our DFT code, 5 runs (60 to 185 atoms): 52 to 481 s each on 16 vCPUs (AMD EPYC, Intel Xeon)."]}